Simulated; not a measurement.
{"series": "Diffusion of P along grain boundaries of Al (fcc)", "what_changes": "the boundary", "about": "These values are gathered from the members' own records, and the series may have further members that aren't given here. A pair of members is compared in the methods that have both. The methods disagree on it if two put it in opposite orders, each by more than any stated margin, and it's otherwise too close to tell if one is within that margin. Signs are counted likewise. A percentage is null where the mean size is within the margin. Agreement between methods doesn't show that they're right.", "quantities": [{"quantity": "activation energy in the easiest direction, in eV", "methods_and_checks": ["r²SCAN forms and saddles in the DFT code, from a learned potential's search, with the other methods as single points on those structures, scaled to their own lattices. They're at 0 K, with one defect in a small periodic cell. Each activation energy counts from the lowest state in its own cell, so a boundary that binds the mover can have a higher one than the crystal and still carry more. H, B, C, N and O were made to travel only as interstitials. This sort missed its lab check, of activation energies in metals. Differences between guests in one metal were off by 0.41 eV, or 148% of their measured size. Differences between metals' self-diffusion were off by 0.50 eV, or 54% of their measured size. Most guests' measurements are of the triple product, which includes segregation, and were compared with the route's top over the guest in the perfect crystal. The median of three of our higher-energy boundaries stood for a polycrystal. Each was taken in its easiest direction, though a real polycrystal needs the harder ones too."], "members": [{"member": "Σ3 (111)[1-10] symmetric tilt boundary", "r²SCAN": 1.16, "PBEsol": 1.07, "RPBE": 0.94}, {"member": "Σ11 (113)[1-10] symmetric tilt boundary", "r²SCAN": 1.0, "PBEsol": 1.04, "RPBE": 0.85}, {"member": "Σ3 (112)[1-10] symmetric tilt boundary", "r²SCAN": 0.1, "PBEsol": 0.06, "RPBE": 0.11}, {"member": "Σ5 (310)[001] symmetric tilt boundary", "r²SCAN": 0.51, "PBEsol": 0.34, "RPBE": 0.33}, {"member": "Σ5 (210)[001] symmetric tilt boundary", "r²SCAN": 0.23, "PBEsol": 0.29, "RPBE": 0.2}], "agreement": {"margin": 0.05, "all methods": {"on_each_member's_sign": {"agree": 5, "disagree": 0}, "on_each_pair's_order": {"agree": 8, "disagree": 0, "too_close_to_tell": 2}}, "PBEsol against r²SCAN": {"on_each_member's_sign": {"agree": 5, "disagree": 0}, "on_each_pair's_order": {"agree": 8, "disagree": 0, "too_close_to_tell": 2}, "mean_difference": -0.04, "mean_absolute_difference_as_percent_of_the_mean_size": 13.3, "mean_absolute_difference_in_changes_between_members_as_percent_of_their_mean_size": 20.4}, "RPBE against r²SCAN": {"on_each_member's_sign": {"agree": 5, "disagree": 0}, "on_each_pair's_order": {"agree": 10, "disagree": 0}, "mean_difference": -0.114, "mean_absolute_difference_as_percent_of_the_mean_size": 19.7, "mean_absolute_difference_in_changes_between_members_as_percent_of_their_mean_size": 21.1}}}, {"quantity": "segregation energy of the lowest state, in eV (negative where it's bound)", "methods_and_checks": ["r²SCAN forms and saddles in the DFT code, from a learned potential's search, with the other methods as single points on those structures, scaled to their own lattices. They're at 0 K, with one defect in a small periodic cell. Each activation energy counts from the lowest state in its own cell, so a boundary that binds the mover can have a higher one than the crystal and still carry more. H, B, C, N and O were made to travel only as interstitials. This sort missed its lab check, of activation energies in metals. Differences between guests in one metal were off by 0.41 eV, or 148% of their measured size. Differences between metals' self-diffusion were off by 0.50 eV, or 54% of their measured size. Most guests' measurements are of the triple product, which includes segregation, and were compared with the route's top over the guest in the perfect crystal. The median of three of our higher-energy boundaries stood for a polycrystal. Each was taken in its easiest direction, though a real polycrystal needs the harder ones too."], "members": [{"member": "Σ3 (111)[1-10] symmetric tilt boundary", "r²SCAN": -0.07, "PBEsol": -0.05, "RPBE": -0.07}, {"member": "Σ11 (113)[1-10] symmetric tilt boundary", "r²SCAN": -0.34, "PBEsol": -0.24, "RPBE": -0.26}, {"member": "Σ3 (112)[1-10] symmetric tilt boundary", "r²SCAN": -0.42, "PBEsol": -0.27, "RPBE": -0.38}, {"member": "Σ5 (310)[001] symmetric tilt boundary", "r²SCAN": -0.57, "PBEsol": -0.41, "RPBE": -0.43}, {"member": "Σ5 (210)[001] symmetric tilt boundary", "r²SCAN": -0.74, "PBEsol": -0.65, "RPBE": -0.62}], "agreement": {"margin": 0.05, "all methods": {"on_each_member's_sign": {"agree": 4, "disagree": 0, "too_close_to_tell": 1}, "on_each_pair's_order": {"agree": 8, "disagree": 0, "too_close_to_tell": 2}}, "PBEsol against r²SCAN": {"on_each_member's_sign": {"agree": 4, "disagree": 0, "too_close_to_tell": 1}, "on_each_pair's_order": {"agree": 9, "disagree": 0, "too_close_to_tell": 1}, "mean_difference": 0.104, "mean_absolute_difference_as_percent_of_the_mean_size": 24.3, "mean_absolute_difference_in_changes_between_members_as_percent_of_their_mean_size": 21.7}, "RPBE against r²SCAN": {"on_each_member's_sign": {"agree": 5, "disagree": 0}, "on_each_pair's_order": {"agree": 9, "disagree": 0, "too_close_to_tell": 1}, "mean_difference": 0.076, "mean_absolute_difference_as_percent_of_the_mean_size": 17.8, "mean_absolute_difference_in_changes_between_members_as_percent_of_their_mean_size": 22.9}}}, {"quantity": "activation energy in the easiest direction less the perfect crystal's, in eV", "methods_and_checks": ["r²SCAN forms and saddles in the DFT code, from a learned potential's search, with the other methods as single points on those structures, scaled to their own lattices. They're at 0 K, with one defect in a small periodic cell. Each activation energy counts from the lowest state in its own cell, so a boundary that binds the mover can have a higher one than the crystal and still carry more. H, B, C, N and O were made to travel only as interstitials. This sort missed its lab check, of activation energies in metals. Differences between guests in one metal were off by 0.41 eV, or 148% of their measured size. Differences between metals' self-diffusion were off by 0.50 eV, or 54% of their measured size. Most guests' measurements are of the triple product, which includes segregation, and were compared with the route's top over the guest in the perfect crystal. The median of three of our higher-energy boundaries stood for a polycrystal. Each was taken in its easiest direction, though a real polycrystal needs the harder ones too."], "members": [{"member": "Σ3 (111)[1-10] symmetric tilt boundary", "r²SCAN": -0.07, "PBEsol": -0.08, "RPBE": -0.07}, {"member": "Σ11 (113)[1-10] symmetric tilt boundary", "r²SCAN": -0.23, "PBEsol": -0.11, "RPBE": -0.16}, {"member": "Σ3 (112)[1-10] symmetric tilt boundary", "r²SCAN": -1.13, "PBEsol": -1.09, "RPBE": -0.9}, {"member": "Σ5 (310)[001] symmetric tilt boundary", "r²SCAN": -0.72, "PBEsol": -0.81, "RPBE": -0.68}, {"member": "Σ5 (210)[001] symmetric tilt boundary", "r²SCAN": -1.0, "PBEsol": -0.86, "RPBE": -0.81}], "agreement": {"margin": 0.05, "all methods": {"on_each_member's_sign": {"agree": 5, "disagree": 0}, "on_each_pair's_order": {"agree": 8, "disagree": 0, "too_close_to_tell": 2}}, "PBEsol against r²SCAN": {"on_each_member's_sign": {"agree": 5, "disagree": 0}, "on_each_pair's_order": {"agree": 8, "disagree": 0, "too_close_to_tell": 2}, "mean_difference": 0.04, "mean_absolute_difference_as_percent_of_the_mean_size": 12.7, "mean_absolute_difference_in_changes_between_members_as_percent_of_their_mean_size": 20.4}, "RPBE against r²SCAN": {"on_each_member's_sign": {"agree": 5, "disagree": 0}, "on_each_pair's_order": {"agree": 10, "disagree": 0}, "mean_difference": 0.106, "mean_absolute_difference_as_percent_of_the_mean_size": 16.8, "mean_absolute_difference_in_changes_between_members_as_percent_of_their_mean_size": 21.1}}}, {"quantity": "activation energy of that mover's dilute flux in the easiest direction less the perfect crystal's, in eV (with the segregation energy counted)", "methods_and_checks": ["r²SCAN forms and saddles in the DFT code, from a learned potential's search, with the other methods as single points on those structures, scaled to their own lattices. They're at 0 K, with one defect in a small periodic cell. Each activation energy counts from the lowest state in its own cell, so a boundary that binds the mover can have a higher one than the crystal and still carry more. H, B, C, N and O were made to travel only as interstitials. This sort missed its lab check, of activation energies in metals. Differences between guests in one metal were off by 0.41 eV, or 148% of their measured size. Differences between metals' self-diffusion were off by 0.50 eV, or 54% of their measured size. Most guests' measurements are of the triple product, which includes segregation, and were compared with the route's top over the guest in the perfect crystal. The median of three of our higher-energy boundaries stood for a polycrystal. Each was taken in its easiest direction, though a real polycrystal needs the harder ones too."], "members": [{"member": "Σ3 (111)[1-10] symmetric tilt boundary", "r²SCAN": -0.13, "PBEsol": -0.13, "RPBE": -0.14}, {"member": "Σ11 (113)[1-10] symmetric tilt boundary", "r²SCAN": -0.57, "PBEsol": -0.35, "RPBE": -0.42}, {"member": "Σ3 (112)[1-10] symmetric tilt boundary", "r²SCAN": -1.54, "PBEsol": -1.36, "RPBE": -1.28}, {"member": "Σ5 (310)[001] symmetric tilt boundary", "r²SCAN": -1.29, "PBEsol": -1.22, "RPBE": -1.11}, {"member": "Σ5 (210)[001] symmetric tilt boundary", "r²SCAN": -1.74, "PBEsol": -1.52, "RPBE": -1.44}], "agreement": {"margin": 0.05, "all methods": {"on_each_member's_sign": {"agree": 5, "disagree": 0}, "on_each_pair's_order": {"agree": 10, "disagree": 0}}, "PBEsol against r²SCAN": {"on_each_member's_sign": {"agree": 5, "disagree": 0}, "on_each_pair's_order": {"agree": 10, "disagree": 0}, "mean_difference": 0.138, "mean_absolute_difference_as_percent_of_the_mean_size": 13.1, "mean_absolute_difference_in_changes_between_members_as_percent_of_their_mean_size": 14.1}, "RPBE against r²SCAN": {"on_each_member's_sign": {"agree": 5, "disagree": 0}, "on_each_pair's_order": {"agree": 10, "disagree": 0}, "mean_difference": 0.176, "mean_absolute_difference_as_percent_of_the_mean_size": 17.1, "mean_absolute_difference_in_changes_between_members_as_percent_of_their_mean_size": 17.4}}}]}